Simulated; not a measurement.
{"series": "Slip in rutile-type GeO2", "what_changes": "the fault or slip", "about": "These values are gathered from the members' own records, and the series may have further members that aren't given here. A pair of members is compared in the methods that have both. The methods disagree on it if two put it in opposite orders, each by more than any stated margin, and it's otherwise too close to tell if one is within that margin. Signs are counted likewise. A percentage is null where the mean size is within the margin. Agreement between methods doesn't show that they're right.", "quantities": [{"quantity": "the highest energy on the straight path, in mJ/m²", "methods_and_checks": ["r²SCAN relaxed a member in our DFT code, with plane waves and PAW, and any other functional is a single point on that structure, scaled to its own volume but for HSE06 and TASK. The energy of slip hasn't been checked against measurements."], "members": [{"member": "slip by [0 0 1] on (0 1 0)", "note": "On the free path the crystal came apart at 0.40, 0.50 and 0.60 of the vector, so the energy there is that of two constrained faces, and no barrier to slip.", "r2SCAN": 3327.0, "HSE06": 3308.0, "PBEsol": 3038.0, "LDA": 3428.0}, {"member": "slip by [0 0 1] on (1 1 0)", "r2SCAN": 2160.0, "HSE06": 2102.0, "PBEsol": 2003.0, "LDA": 2286.0}, {"member": "slip by [1 0 -1] on (1 0 1)", "r2SCAN": 4182.0, "HSE06": 4305.0, "PBEsol": 3855.0, "LDA": 4201.0}, {"member": "slip by [1 0 0] on (0 0 1)", "note": "On the straight path the crystal came apart at 0.44 and 0.50 of the vector, so the energy there is that of two constrained faces, and no barrier to slip. On the free path the crystal came apart at 0.38, 0.44, 0.50, 0.56 and 0.62 of the vector, so the energy there is that of two constrained faces, and no barrier to slip.", "r2SCAN": 5354.0, "HSE06": 5364.0, "PBEsol": 5035.0, "LDA": 5519.0}, {"member": "slip by [1 1 0] on (0 0 1)", "note": "A relaxation ended before it had converged. On the straight path the crystal came apart at 0.38, 0.44, 0.46 and 0.50 of the vector, so the energy there is that of two constrained faces, and no barrier to slip.", "r2SCAN": 5476.0, "HSE06": 5376.0, "PBEsol": 5116.0, "LDA": 5718.0, "r2SCAN in VASP": 5498.0}], "agreement": {"margin": 5.0, "all methods": {"on_each_member's_sign": {"agree": 5, "disagree": 0}, "on_each_pair's_order": {"agree": 10, "disagree": 0}}, "HSE06 against r2SCAN": {"on_each_member's_sign": {"agree": 5, "disagree": 0}, "on_each_pair's_order": {"agree": 10, "disagree": 0}, "mean_difference": -8.8, "mean_absolute_difference_as_percent_of_the_mean_size": 1.5, "mean_absolute_difference_in_changes_between_members_as_percent_of_their_mean_size": 5.9}, "PBEsol against r2SCAN": {"on_each_member's_sign": {"agree": 5, "disagree": 0}, "on_each_pair's_order": {"agree": 10, "disagree": 0}, "mean_difference": -290.0, "mean_absolute_difference_as_percent_of_the_mean_size": 7.1, "mean_absolute_difference_in_changes_between_members_as_percent_of_their_mean_size": 5.1}, "LDA against r2SCAN": {"on_each_member's_sign": {"agree": 5, "disagree": 0}, "on_each_pair's_order": {"agree": 10, "disagree": 0}, "mean_difference": 131.0, "mean_absolute_difference_as_percent_of_the_mean_size": 3.2, "mean_absolute_difference_in_changes_between_members_as_percent_of_their_mean_size": 5.9}}}, {"quantity": "the highest energy on the path that relaxes sideways, in mJ/m²", "methods_and_checks": ["r²SCAN relaxed a member in our DFT code, with plane waves and PAW, and any other functional is a single point on that structure, scaled to its own volume but for HSE06 and TASK. The energy of slip hasn't been checked against measurements."], "members": [{"member": "slip by [0 0 1] on (0 1 0)", "note": "On the free path the crystal came apart at 0.40, 0.50 and 0.60 of the vector, so the energy there is that of two constrained faces, and no barrier to slip.", "r2SCAN": 2280.0, "HSE06": 2062.0, "PBEsol": 2071.0, "LDA": 2549.0}, {"member": "slip by [0 0 1] on (1 1 0)", "r2SCAN": 2014.0, "HSE06": 1913.0, "PBEsol": 1865.0, "LDA": 2172.0}, {"member": "slip by [1 0 -1] on (1 0 1)", "r2SCAN": 3016.0, "HSE06": 3013.0, "PBEsol": 2806.0, "LDA": 3047.0}, {"member": "slip by [1 0 0] on (0 0 1)", "note": "On the straight path the crystal came apart at 0.44 and 0.50 of the vector, so the energy there is that of two constrained faces, and no barrier to slip. On the free path the crystal came apart at 0.38, 0.44, 0.50, 0.56 and 0.62 of the vector, so the energy there is that of two constrained faces, and no barrier to slip.", "r2SCAN": 4774.0, "HSE06": 4649.0, "PBEsol": 4541.0, "LDA": 5042.0}], "agreement": {"margin": 5.0, "all methods": {"on_each_member's_sign": {"agree": 4, "disagree": 0}, "on_each_pair's_order": {"agree": 6, "disagree": 0}}, "HSE06 against r2SCAN": {"on_each_member's_sign": {"agree": 4, "disagree": 0}, "on_each_pair's_order": {"agree": 6, "disagree": 0}, "mean_difference": -112.0, "mean_absolute_difference_as_percent_of_the_mean_size": 3.7, "mean_absolute_difference_in_changes_between_members_as_percent_of_their_mean_size": 7.4}, "PBEsol against r2SCAN": {"on_each_member's_sign": {"agree": 4, "disagree": 0}, "on_each_pair's_order": {"agree": 6, "disagree": 0}, "mean_difference": -200.0, "mean_absolute_difference_as_percent_of_the_mean_size": 6.6, "mean_absolute_difference_in_changes_between_members_as_percent_of_their_mean_size": 2.8}, "LDA against r2SCAN": {"on_each_member's_sign": {"agree": 4, "disagree": 0}, "on_each_pair's_order": {"agree": 6, "disagree": 0}, "mean_difference": 182.0, "mean_absolute_difference_as_percent_of_the_mean_size": 6.0, "mean_absolute_difference_in_changes_between_members_as_percent_of_their_mean_size": 9.1}}}]}